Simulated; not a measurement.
{"formula": "BaSrP2O7", "space_group": "Pnma", "property": "effective masses", "method": {"name": "r²SCAN without spin–orbit coupling or phonons, as the bare bands' conductivity masses, averaged over each edge's carriers at 300 K", "program": "The DFT code and BoltzTraP2 26.3.1", "known_error": "We have no test on bands as narrow as its holes', whose masses depend strongly on the functional, and whose real carriers often hop as small polarons, while in our tests the electrons' masses of 12 semiconductors were 8% off HSE06's."}, "notes": ["A carrier's mass is the harmonic mean over directions.", "The distance to the next band is the least at one k-point, among the states within 0.1 eV of the edge.", "Values are capped at 50 mₑ. A heavier mass is only rough, and the interpolation's noise can make it far too light.", "The remaining notes are on the crystal's structure and ground state.", "The gap in r²SCAN is typically 20 to 30% too narrow, by our tests."], "structure": {"cell": {"a": 9.104, "b": 5.592, "c": 13.399}, "sites": [["Ba", "4c", 0.1571, 0.25, 0.2406], ["Sr", "4c", 0.1321, 0.25, 0.9115], ["P", "4c", 0.044, 0.25, 0.6787], ["P", "4c", 0.2884, 0.25, 0.5333], ["O", "4c", 0.1204, 0.25, 0.5699], ["O", "4c", 0.2826, 0.25, 0.4203], ["O", "4c", 0.3806, 0.25, 0.8419], ["O", "8d", 0.0932, 0.0275, 0.7353], ["O", "8d", 0.1354, 0.5254, 0.0724]], "relaxed_in": "r²SCAN", "starting_structure": "a guess, made by putting other elements into another crystal's structure, and relaxing or resizing it with learned potentials"}, "values": {"electron_mass_mₑ": 0.55, "electron_masses_by_direction_mₑ": {"along c": 0.54, "along b": 0.55, "along a": 0.56}, "electron_density_of_states_mass_mₑ": 0.54, "effective_density_of_conduction_states_at_300_K_per_cm3": 1e+19, "conduction_bottom_at": "Γ", "distance_to_the_next_conduction_band_eV": 0.64, "hole_mass_mₑ": 4.9, "hole_masses_by_direction_mₑ": {"along b": 3.2, "along a": 3.3, "along c": "over 50"}, "hole_density_of_states_mass_mₑ": 6.7, "effective_density_of_valence_states_at_300_K_per_cm3": 4.4e+20, "valence_top_at": "Γ", "distance_to_the_next_valence_band_eV": 0.0}, "ground_state": {"method": "r²SCAN", "program": "dft", "energy_above_hull_meV_per_atom": 0, "magnetic_order": "none"}, "notes_on_the_results": {"notes": ["Holes, whose edge lies at Γ: 3.21 mₑ along b, 3.29 along a and 630 along c, with a harmonic mean of 4.86. Their density-of-states mass, with all bands and valleys, is 6.73 mₑ. Two bands meet at the edge, to within 5 meV."]}, "run_times": {"this_property": ["r²SCAN single point with band energies, 6 runs (44 atoms, 16 k-points): from 17 s (bands at 26 k-points) to 93 s (bands at 320 k-points) on 16 vCPUs (AMD EPYC), summing to 5.1 min.", "r²SCAN single point with band energies (44 atoms, 16 k-points, bands at 1 k-point): 40 s on 4 vCPUs (AMD EPYC).", "BoltzTraP2, band interpolation and Boltzmann transport (44 atoms, 10 bands, 291 irreducible k-points): 8 s on 4 vCPUs (Intel Xeon).", "Together these used 85 vCPU-minutes."]}}